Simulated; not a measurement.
{"formula": "GdThAu2", "space_group": "Pmn2_1", "property": "plasma frequency and Fermi velocity", "method": {"name": "r²SCAN", "program": "The DFT code and BoltzTraP2 26.3.1", "known_error": "In our tests on 28 metals, its plasma frequencies missed the measured ones by 13% in the median and were mostly too high, most of all in the magnets Fe and FeSn, at 1.7 and 2.6 times the measured."}, "notes": ["BoltzTraP2 interpolated the bands from 1048 irreducible k-points. The sums over the Fermi surface are at 300 K, without spin–orbit coupling. The plasma frequency is Drude's, unscreened. All electrons are taken to have one mean free path λ, which isn't calculated. Correlations that make electrons heavier are left out.", "These are the figures of the magnetic order that is given, and can change much with that order.", "The remaining notes are on the crystal's structure and ground state.", "r²SCAN can choose the wrong magnetic order in a metal."], "caution": "The crystal's structure or ground state is in some doubt; see the notes after the results.", "values": {"plasma_frequency_eV": 2.24, "rms_fermi_velocity_1e5_m_per_s": 2.39, "resistivity_times_mean_free_path_1e-16_ohm_m2": 26.2, "lowest_plasma_frequency_eV": 1.65, "highest_plasma_frequency_eV": 2.62, "resistivity_times_mean_free_path_along_best_axis_1e-16_ohm_m2": 21.0, "resistivity_times_mean_free_path_along_worst_axis_1e-16_ohm_m2": 39.8}, "structure": {"cell": {"a": 4.66, "b": 7.391, "c": 5.903}, "sites": [["Gd", "2a", 0, 0.0671, 0], ["Th", "2a", 0, 0.5741, 0.2096], ["Au", "2a", 0, 0.2008, 0.5051], ["Au", "2a", 0, 0.709, 0.6978]], "relaxed_in": "r²SCAN", "starting_structure": "a guess, made by putting other elements into another crystal's structure, and relaxing or resizing it with learned potentials"}, "ground_state": {"method": "r²SCAN", "program": "dft", "energy_above_hull_meV_per_atom": 4, "magnetic_order": "antiferromagnetic", "kind_of_order_is_decided_in_this_method": false}, "notes_on_the_results": {"notes": ["The plasma frequency is 2.62 eV along c, 2.33 along a and 1.65 along b, with a root mean square of 2.24. On their own k-mesh, these sums have 0.85 states per eV and atom at the Fermi level.", "The resistivity times λ is 21.0 × 10⁻¹⁶ Ω m² along c, 23.8 along a and 39.8 along b, with a harmonic mean of 26.2.", "The remaining notes are on the crystal's structure and ground state.", "The magnetic order is undecided, since the lowest states are too close to rank with confidence."]}, "run_times": {"this_property": ["r²SCAN single point with band energies, 9 runs (16 atoms, 252 k-points, spin-polarised): from 3.1 min (bands at 56 k-points) to 8.6 min (bands at 384 k-points) on 16 vCPUs (Intel Xeon), summing to 60 min.", "BoltzTraP2, band interpolation and Boltzmann transport, 4 runs (16 atoms, 22 bands): from 3 s (56 irreducible k-points) to 8 s (1,048 irreducible k-points) on 4 vCPUs (Intel Xeon), summing to 18 s.", "Together these used 16 vCPU-hours."]}}